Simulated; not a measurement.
{"material": "F-43m InSb(110) on Fd-3m Ge(110)", "family": "junctions of semiconductors and insulators", "design": {"substrate": "Ge", "film": "InSb", "fit": 1}, "method": "One abrupt interface between two stoichiometric slabs in vacuum, at 0 K, with the film strained to the substrate. Indices are on the axes of each space group's standard setting. Each crystal was relaxed beforehand in r²SCAN+rVV10 in VASP. The learned potential PET-MAD ranked its faces and endings, and with D3 chose the arrangement, and but for magnetic metals and some other magnets set the film's thinning and inner displacements and each slab's far face, which DFT holds as they are. r²SCAN+rVV10 in our DFT code (PAW, 480 eV, dipole correction) relaxed up to 6 Å on each side of the interface, and the same atoms of each slab alone, for up to three pairs of endings. The values are those of the pair with the highest work of separation less the cost of its two cuts, which is the potential's less what the bare slabs gain in DFT. Band edges are those of the unstrained bulk crystals in HSE06, plus any spin–orbit shift from r²SCAN in VASP, lined up by the atoms' potentials in each slab's middle, and followed to the interface along any field there.", "check_against_measurements": {"summary": "The valence offsets were compared with published measurements on 103 pairs, whatever face was measured, and the conduction offsets on 40, many of them derived from measured gaps. They were 0.91 and 0.93 eV off (root mean square). Half of the valence offsets were within 0.38 eV, but 19 missed by over 1 eV, and the worst by 3.9 eV. Sorted afterwards, those with a face that is said to be made neutral by a partly filled plane, or with a warning of a field, did no better than predicting no change, and those with a gap of over 6 eV were about 1.2 eV off. The work and the dipole are unchecked. About a fifth of the library was added after this comparison: most of its magnets, ordered alloys and semimetals, every crystal of over 24 atoms, and those with Pr, Nd or a noble gas.", "properties": {"valence offset": {"bar": "missed, with a mean error in a change of 0.92 eV, against a bar of 0.35 and 1.76 for predicting no change", "least_change_taken_as_resolved": "0.95 eV"}, "conduction offset": {"bar": "missed, with a mean error in a change of 0.70 eV, against a bar of 0.35 and 1.42 for predicting no change", "least_change_taken_as_resolved": "0.95 eV"}}}, "known_limit": "Our DFT code often warns that a k-mesh, which is shifted off Γ, lacks the crystal's symmetry. For 107 bulk crystals with that warning, the HSE06 gaps were within 0.1 eV of VASP's. Its effect on the slabs is untested.", "warnings": ["Nothing tests how far the two crystals would react in time, or whether this interface could be grown. Other faces, endings or oxygen contents can give very different values."], "caution": "Some of these results are doubtful; see the notes after them.", "substrate": {"formula": "Ge", "space_group": "Fd-3m", "lattice_lengths_A": [5.658, 5.658, 5.658], "face": "(110)", "cells_in_the_ending": 1, "outer_planes_before_relaxing": "Ge₂, Ge₂ at 2.0 Å", "hse06_gap_eV": 0.67, "r2scan_rvv10_gap_without_spin_orbit_coupling_eV": 0.44, "spin_orbit_coupling_included": true, "bare_ionisation_energy_eV": 4.63, "bare_electron_affinity_eV": 3.96}, "film": {"formula": "InSb", "space_group": "F-43m", "lattice_lengths_A": [6.528, 6.528, 6.528], "face": "(110)", "cells_in_the_ending": 1, "outer_planes_before_relaxing": "InSb, InSb at 2.3 Å", "on_the_relaxed_bare_face": "each element's outermost atom lies at a depth of 0.0 Å for Sb and 0.8 Å for In", "note": "The lattice lengths are the unstrained crystal's, and the bare levels the strained film's.", "hse06_gap_eV": 0.09, "r2scan_rvv10_gap_without_spin_orbit_coupling_eV": 0.09, "spin_orbit_coupling_included": true, "bare_ionisation_energy_eV": 4.59, "bare_electron_affinity_eV": 4.5}, "fit": "3 cells of InSb(110) on 4 of Ge(110), with [1-1-2] along [1-10], in 90.5 Å² and 156 atoms; the film is strained by +0.1% and +0.1% in the plane and +0.0% along its normal", "values": {"valence_offset_eV": -0.4, "conduction_offset_eV": -0.98, "work_of_separation_J_per_m2": 1.16, "shortest_distance_across_A": 2.59, "interface_dipole_eV": -0.44, "alignment": "a broken gap (type III), with the lower conduction edge in InSb and the higher valence edge in Ge"}, "standard_errors": {"valence_offset_eV": 0.2, "conduction_offset_eV": 0.2, "interface_dipole_eV": 0.2}, "definitions": {"valence_offset_eV": "The film's valence edge less the substrate's.", "conduction_offset_eV": "The film's conduction edge less the substrate's.", "work_of_separation_J_per_m2": "The energy to part the interface into two relaxed slabs, with the film still strained.", "shortest_distance_across_A": "The shortest distance between an atom of the substrate and one of the film.", "interface_dipole_eV": "How far joining raises the film's levels against the substrate's, from where a common vacuum level puts them.", "standard_errors": "Rough allowances for tied endings, a field in a slab, charge in r²SCAN's bands or a semimetal's gap on the k-mesh. They aren't statistical, and leave out the method's own error."}, "search": ["the learned potential PET-MAD, with D3's dispersion, relaxed 32 placings, and has a work of separation of 1.21 J/m² for this one", "Ge ends, before relaxing and in one cell of its face, in Ge₂, Ge₂ at 2.0 Å", "InSb ends, before relaxing and in one cell of its face, in InSb, InSb at 2.3 Å", "the far face of Ge, away from the interface, is capped with hydrogen, which the count of atoms includes"], "other_endings": [], "bonding": "shortest distance across 2.59 Å (In–Ge, the film's atom first); contacts within 1.17 times their covalent radii and 0.7 Å of both atoms' shortest: In–Ge 4.4 per nm² at 2.59–2.76 Å, Sb–Ge 4.4 per nm² at 2.63–2.83 Å", "structure": {"cell_A": [[8.002, 0.0, 0.0], [0.0, 11.316, 0.0], [0.0, 0.0, 57.6]], "symbols": "Ge Ge Ge Ge Ge Ge Ge Ge Ge Ge Ge Ge Ge Ge Ge Ge Ge Ge Ge Ge Ge Ge H H Ge Ge Ge Ge Ge Ge Ge Ge Ge Ge Ge Ge Ge Ge Ge Ge Ge Ge Ge Ge Ge Ge H H Ge Ge Ge Ge Ge Ge Ge Ge Ge Ge Ge Ge Ge Ge Ge Ge Ge Ge Ge Ge Ge Ge H H Ge Ge Ge Ge Ge Ge Ge Ge Ge Ge Ge Ge Ge Ge Ge Ge Ge Ge Ge Ge Ge Ge H H In Sb In Sb In Sb In Sb In Sb In Sb In Sb In Sb In Sb In Sb In Sb In Sb In Sb In Sb In Sb In Sb In Sb In Sb In Sb In Sb In Sb In Sb In Sb In Sb In Sb In Sb In Sb In Sb In Sb In Sb", "substrate_atoms": 96, "positions_from_the_learned_potential_A": [[2.0, 4.23, 7.78], [0.0, 2.85, 7.78], [0.0, 1.42, 9.75], [2.0, 0.0, 9.76], [2.0, 4.25, 11.76], [0.0, 2.83, 11.76], [0.0, 1.41, 13.76], [2.0, 5.66, 13.76], [2.0, 4.24, 15.76], [0.0, 2.83, 15.76], [0.0, 1.41, 17.76], [2.0, 0.0, 17.76], [2.0, 4.24, 19.76], [0.0, 2.83, 19.76], [0.0, 1.41, 21.76], [2.0, 5.66, 21.76], [2.01, 4.31, 23.82], [0.0, 2.91, 23.71], [7.99, 1.33, 25.53], [2.03, 0.04, 25.55], [1.78, 3.9, 27.81], [7.73, 2.51, 27.61], [2.0, 5.14, 6.54], [0.01, 1.94, 6.54], [2.0, 9.89, 7.78], [0.0, 8.51, 7.78], [0.0, 7.08, 9.75], [2.0, 5.66, 9.76], [2.0, 9.9, 11.76], [0.0, 8.49, 11.76], [0.0, 7.07, 13.76], [2.0, 11.32, 13.76], [2.0, 9.9, 15.76], [0.0, 8.49, 15.76], [0.0, 7.07, 17.76], [2.0, 5.66, 17.76], [2.0, 9.9, 19.76], [0.0, 8.49, 19.76], [0.0, 7.07, 21.76], [2.0, 11.32, 21.76], [2.0, 9.83, 23.7], [7.99, 8.43, 23.8], [0.02, 7.14, 25.93], [1.96, 5.62, 25.95], [2.16, 10.26, 27.67], [0.24, 8.7, 27.88], [2.0, 10.79, 6.54], [0.01, 7.6, 6.54], [6.0, 4.23, 7.78], [4.0, 2.85, 7.78], [4.0, 1.42, 9.75], [6.0, 0.0, 9.76], [6.0, 4.25, 11.76], [4.0, 2.83, 11.76], [4.0, 1.41, 13.76], [6.0, 5.66, 13.76], [6.0, 4.24, 15.76], [4.0, 2.83, 15.76], [4.0, 1.41, 17.76], [6.0, 0.0, 17.76], [6.0, 4.24, 19.76], [4.0, 2.83, 19.76], [4.0, 1.41, 21.76], [6.0, 5.66, 21.76], [6.01, 4.33, 23.81], [4.02, 2.9, 23.73], [3.99, 1.44, 25.66], [5.99, 11.31, 25.63], [5.79, 4.03, 27.76], [3.83, 2.53, 27.85], [6.0, 5.14, 6.54], [4.01, 1.94, 6.54], [6.0, 9.89, 7.78], [4.0, 8.51, 7.78], [4.0, 7.08, 9.75], [6.0, 5.66, 9.76], [6.0, 9.9, 11.76], [4.0, 8.49, 11.76], [4.0, 7.07, 13.76], [6.0, 11.32, 13.76], [6.0, 9.9, 15.76], [4.0, 8.49, 15.76], [4.0, 7.07, 17.76], [6.0, 5.66, 17.76], [6.0, 9.9, 19.76], [4.0, 8.49, 19.76], [4.0, 7.07, 21.76], [6.0, 11.32, 21.76], [5.97, 9.82, 23.73], [3.98, 8.39, 23.83], [4.0, 7.06, 25.95], [6.01, 5.66, 25.91], [6.25, 10.13, 27.76], [4.15, 8.78, 27.76], [6.0, 10.79, 6.54], [4.01, 7.6, 6.54], [2.92, 3.59, 50.25], [2.7, 0.92, 51.06], [6.49, 3.91, 48.56], [1.16, 4.85, 48.47], [2.53, 3.88, 46.2], [2.53, 1.05, 46.2], [6.53, 3.88, 43.89], [1.2, 4.83, 43.89], [2.53, 3.88, 41.58], [2.53, 1.05, 41.58], [6.53, 3.88, 39.27], [1.2, 4.83, 39.27], [2.53, 3.88, 36.97], [2.53, 1.05, 36.97], [6.53, 3.88, 34.66], [1.2, 4.83, 34.66], [2.51, 3.81, 32.41], [2.53, 1.04, 32.28], [6.52, 4.06, 30.26], [1.22, 4.92, 30.18], [5.58, 7.37, 50.25], [5.36, 4.69, 51.06], [1.16, 7.68, 48.56], [3.83, 8.62, 48.47], [5.2, 7.65, 46.2], [5.2, 4.83, 46.2], [1.2, 7.65, 43.89], [3.87, 8.6, 43.89], [5.2, 7.65, 41.58], [5.2, 4.83, 41.58], [1.2, 7.65, 39.27], [3.87, 8.6, 39.27], [5.2, 7.65, 36.97], [5.2, 4.83, 36.97], [1.2, 7.65, 34.66], [3.87, 8.6, 34.66], [5.22, 7.64, 32.4], [5.11, 4.84, 32.48], [1.12, 7.73, 30.17], [3.73, 8.77, 30.34], [0.25, 11.14, 50.25], [0.03, 8.47, 51.06], [3.82, 0.14, 48.56], [6.49, 1.08, 48.47], [7.87, 0.11, 46.2], [7.87, 8.6, 46.2], [3.87, 0.11, 43.89], [6.53, 1.05, 43.89], [7.87, 0.11, 41.58], [7.87, 8.6, 41.58], [3.87, 0.11, 39.27], [6.53, 1.05, 39.27], [7.87, 0.11, 36.97], [7.87, 8.6, 36.97], [3.87, 0.11, 34.66], [6.53, 1.05, 34.66], [7.83, 0.16, 32.23], [7.81, 8.65, 32.44], [3.48, 0.42, 29.66], [6.64, 0.9, 29.65]], "relaxed_positions_A": [[2.0, 4.23, 7.78], [0.0, 2.85, 7.78], [0.0, 1.42, 9.75], [2.0, 0.0, 9.76], [2.0, 4.25, 11.76], [0.0, 2.83, 11.76], [0.0, 1.41, 13.76], [2.0, 5.66, 13.76], [2.0, 4.24, 15.76], [0.0, 2.83, 15.76], [0.0, 1.41, 17.76], [2.0, 0.0, 17.76], [2.0, 4.24, 19.76], [0.0, 2.83, 19.76], [0.0, 1.41, 21.76], [2.0, 5.66, 21.76], [2.03, 4.29, 23.8], [0.01, 2.9, 23.72], [7.98, 1.35, 25.58], [2.03, 0.04, 25.57], [1.76, 3.94, 27.78], [7.71, 2.5, 27.69], [2.0, 5.14, 6.54], [0.01, 1.94, 6.54], [2.0, 9.89, 7.78], [0.0, 8.51, 7.78], [0.0, 7.08, 9.75], [2.0, 5.66, 9.76], [2.0, 9.9, 11.76], [0.0, 8.49, 11.76], [0.0, 7.07, 13.76], [2.0, 11.32, 13.76], [2.0, 9.9, 15.76], [0.0, 8.49, 15.76], [0.0, 7.07, 17.76], [2.0, 5.66, 17.76], [2.0, 9.9, 19.76], [0.0, 8.49, 19.76], [0.0, 7.07, 21.76], [2.0, 11.32, 21.76], [1.99, 9.84, 23.71], [7.98, 8.44, 23.79], [0.03, 7.12, 25.89], [1.95, 5.61, 25.9], [2.18, 10.22, 27.67], [0.28, 8.65, 27.84], [2.0, 10.79, 6.54], [0.01, 7.6, 6.54], [6.0, 4.23, 7.78], [4.0, 2.85, 7.78], [4.0, 1.42, 9.75], [6.0, 0.0, 9.76], [6.0, 4.25, 11.76], [4.0, 2.83, 11.76], [4.0, 1.41, 13.76], [6.0, 5.66, 13.76], [6.0, 4.24, 15.76], [4.0, 2.83, 15.76], [4.0, 1.41, 17.76], [6.0, 0.0, 17.76], [6.0, 4.24, 19.76], [4.0, 2.83, 19.76], [4.0, 1.41, 21.76], [6.0, 5.66, 21.76], [6.02, 4.31, 23.79], [4.04, 2.88, 23.74], [4.0, 1.44, 25.68], [6.0, 11.31, 25.64], [5.78, 4.03, 27.69], [3.78, 2.58, 27.85], [6.0, 5.14, 6.54], [4.01, 1.94, 6.54], [6.0, 9.89, 7.78], [4.0, 8.51, 7.78], [4.0, 7.08, 9.75], [6.0, 5.66, 9.76], [6.0, 9.9, 11.76], [4.0, 8.49, 11.76], [4.0, 7.07, 13.76], [6.0, 11.32, 13.76], [6.0, 9.9, 15.76], [4.0, 8.49, 15.76], [4.0, 7.07, 17.76], [6.0, 5.66, 17.76], [6.0, 9.9, 19.76], [4.0, 8.49, 19.76], [4.0, 7.07, 21.76], [6.0, 11.32, 21.76], [5.96, 9.83, 23.73], [3.97, 8.4, 23.82], [4.0, 7.05, 25.93], [6.01, 5.66, 25.86], [6.29, 10.06, 27.73], [4.17, 8.76, 27.75], [6.0, 10.79, 6.54], [4.01, 7.6, 6.54], [2.94, 3.54, 50.22], [2.72, 0.87, 51.04], [6.51, 3.86, 48.54], [1.18, 4.8, 48.45], [2.55, 3.83, 46.18], [2.55, 1.0, 46.18], [6.55, 3.83, 43.87], [1.22, 4.77, 43.87], [2.55, 3.83, 41.56], [2.55, 1.0, 41.56], [6.55, 3.83, 39.25], [1.22, 4.77, 39.25], [2.55, 3.83, 36.95], [2.55, 1.0, 36.95], [6.55, 3.83, 34.64], [1.22, 4.77, 34.64], [2.48, 3.71, 32.38], [2.52, 0.94, 32.25], [6.55, 4.64, 30.09], [1.33, 5.01, 30.17], [5.6, 7.32, 50.22], [5.38, 4.64, 51.04], [1.18, 7.63, 48.54], [3.85, 8.57, 48.45], [5.22, 7.6, 46.18], [5.22, 4.77, 46.18], [1.22, 7.6, 43.87], [3.89, 8.55, 43.87], [5.22, 7.6, 41.56], [5.22, 4.77, 41.56], [1.22, 7.6, 39.25], [3.89, 8.55, 39.25], [5.22, 7.6, 36.95], [5.22, 4.77, 36.95], [1.22, 7.6, 34.64], [3.89, 8.55, 34.64], [5.2, 7.52, 32.39], [5.12, 4.72, 32.44], [1.16, 7.81, 30.18], [3.8, 8.8, 30.35], [0.27, 11.09, 50.22], [0.05, 8.41, 51.04], [3.84, 0.09, 48.54], [6.51, 1.02, 48.45], [7.89, 0.06, 46.18], [7.89, 8.55, 46.18], [3.89, 0.06, 43.87], [6.55, 1.0, 43.87], [7.89, 0.06, 41.56], [7.89, 8.55, 41.56], [3.89, 0.06, 39.25], [6.55, 1.0, 39.25], [7.89, 0.06, 36.95], [7.89, 8.55, 36.95], [3.89, 0.06, 34.64], [6.55, 1.0, 34.64], [7.81, 0.09, 32.17], [7.78, 8.59, 32.46], [3.41, 0.5, 29.56], [6.55, 0.73, 29.58]], "largest_force_eV_per_A": 0.03}, "notes_on_the_results": {"warnings": ["r²SCAN inverts InSb's bands, at least with spin–orbit coupling, so its shifts are those of its p and s levels at Γ, which were told apart once beforehand. Its edges are less sure for that.", "In r²SCAN's narrower gaps the two crystals' bands overlap, so charge that passes between them may make the offsets too small."]}, "run_times": ["structure search with the learned potential PET-MAD and D3 (156 atoms): 192 s on 16 vCPUs (AMD EPYC).", "r²SCAN+rVV10 potentials and edges of a bulk crystal in our DFT code, 2 runs (2 atoms): 3 to 5 s each on 16 vCPUs (AMD EPYC).", "HSE06 band edges of a bulk crystal in our DFT code, 2 runs (2 atoms): 4 to 6 s each on 16 vCPUs (AMD EPYC).", "r²SCAN+rVV10 relaxation of a slab in our DFT code, 3 runs (60 to 156 atoms): 54 to 450 s each on 16 vCPUs (AMD EPYC, Intel Xeon).", "r²SCAN+rVV10 single point of a slab in our DFT code, 3 runs (60 to 156 atoms): 39 to 328 s each on 16 vCPUs (AMD EPYC)."]}